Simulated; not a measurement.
{"formula": "Ca3Au7Sn3", "space_group": "P6_3/m", "property": "orbital make-up of the electronic states", "method": {"name": "r²SCAN, with Löwdin's projections of the states", "program": "our DFT code", "known_error": "In our tests on 61 crystals, our DFT code and VASP agreed within 0.05 eV on a centre and 1 point on a share nine times in ten, but another choice of orbitals often changes a share by 10 to 60% of itself, and typically moves a centre by 0.1 eV, or by 0.3 for an early metal's d and 0.7 for a metal's p."}, "notes": ["Our DFT code projects the states on free atoms' orbitals, made orthogonal by Löwdin's method, and our own script averages over energy, so counts and shares are approximate.", "A shell's centre is the mean energy of the middle 80% of its filled states, over all its element's atoms, and its marks are the means around their 10% and 90% points. Its count includes its share of the bonds, so a formally empty shell has one too.", "Energies are from the Fermi level, and states are counted down to −12 eV, or −17 for Sn 5s and Sn 5p. A shell may have gaps between its marks, so its centre is a mean and needn't be a level. Weight in a distant band can pull a mark far out, and the centre too.", "Densities of states are of both spins, and are converged to about 5%, except beside narrow peaks and in dips. Those at the Fermi level are averaged over about 0.1 eV, so beside a steep edge they take in its tail.", "The rest of the states lies in shells that aren't named, such as most elements' outer s, or in no orbital, as between the atoms. Most metals' empty p shells aren't projected on, so their neighbours' counts and shares take in part of that weight.", "The empty d shell of Ca is projected on for the shares, and not for the counts.", "The d shell of Ca is wide enough to take in part of the neighbours' states, so its weight at the Fermi level can be too high.", "These states are calculated without spin–orbit coupling, which would split Au 5d and Sn 5p."], "values": {"filled_shells": {"Au 5d": {"electrons_per_atom": 9.8, "centre_eV": -4.56, "lower_mark_eV": -5.7, "upper_mark_eV": -3.2}, "Sn 5s": {"electrons_per_atom": 1.7, "centre_eV": -7.32, "lower_mark_eV": -9.5, "upper_mark_eV": -1.9}, "Sn 5p": {"electrons_per_atom": 3.3, "centre_eV": -2.98, "lower_mark_eV": -6.2, "upper_mark_eV": -0.3}}, "states_at_the_fermi_level_per_eV_per_atom": 0.42, "mean_states_per_eV_per_atom_in_ranges_from_the_fermi_level": {"−1.5 to 0 eV": 0.4, "−0.3 to 0 eV": 0.46, "0 to 0.3 eV": 0.32, "0 to 1.5 eV": 0.27}, "shares_at_the_fermi_level_percent": {"Sn 5p": 41, "Ca 3d": 21, "Au 5d": 12, "Sn 5s": 3, "the rest": 24}, "states_at_the_fermi_level_per_eV_per_atom_of_its_element": {"Ca 3d": 0.37, "Au 5d": 0.093, "Sn 5s": 0.047, "Sn 5p": 0.75}}, "structure": {"cell": {"a": 8.181, "c": 9.775}, "sites": [["Ca", "6h", 0.3273, 0.0246, 0.25], ["Au", "2c", "1/3", "2/3", 0.25], ["Au", "12i", 0.014, 0.6693, 0.0957], ["Sn", "2b", 0, 0, 0], ["Sn", "4f", "1/3", "2/3", 0.5325]], "relaxed_in": "r²SCAN", "starting_structure": "a guess, made by putting other elements into another crystal's structure, and relaxing or resizing it with learned potentials"}, "ground_state": {"method": "r²SCAN", "program": "our DFT code", "energy_above_hull_meV_per_atom": 15, "magnetic_order": "none"}, "notes_on_the_results": {"notes": ["Within 1.5 eV of the Fermi level the density of states, per eV and atom and averaged over about 0.1 eV, is highest (0.49) at −0.30 eV. Within 1.5 eV of the Fermi level it is lowest (0.20) at +1.15 eV."]}, "run_times": {"this_property": ["Our DFT code, r²SCAN single point with density of states, 2 runs (26 atoms, 100 k-points, 700-point k-mesh for the density of states): 50 s to 2.1 min each on 16 vCPUs.", "Of these, the runs added for the analysis of the shells (methods run: r²SCAN) used 33 vCPU-minutes.", "Of these, the runs added for the analysis of the Fermi level (methods run: r²SCAN) used 13 vCPU-minutes.", "A calculation may also rest on runs that weren't added for it."]}}